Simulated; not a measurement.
{"film": "amorphous In–Zn oxide (In:Zn = 5:1)", "defect": "an oxygen vacancy", "series": "Oxygen vacancies in amorphous In–Zn oxide (In:Zn = 5:1), from site to site", "method": "Plane-wave PAW DFT in our DFT code, at the one k-point (¼, ¼, ¼) and at the film's own fixed lattice. r²SCAN found the structures, with the middle of a smooth cutoff at 330 eV in the searches and then at 540 eV. HSE06, DD-PBE0 and HISS are single points at those structures, at 510 eV. DD-PBE0 has 1/ε∞ = 0.244 of exact exchange, by the film's calculated ε∞, and HISS is a double range-separated hybrid. An even number of electrons was relaxed without spin, and then tested for a lower magnetic state in r²SCAN, but in the hybrids only at saddles with a narrow gap. \"HSE06, relaxed\" is no single point, but has each structure converged again in HSE06. At each charge DFT relaxed starting structures about the site, and for a full shell that stayed there a learned potential proposed more. The lowest form at the site was taken, which needn't be the lowest in the cell. Where hops were searched, it then settled, step by step, into any lower minimum that it reaches with its electrons kept, either over less than 0.2 eV or, if that minimum is no hop away, by a way no higher than its lowest hop. Values are for the settled form unless they say otherwise. A vacancy lies at that O site of the perfect film which is left over when all O are matched to those by the least movement, so it can move while trapped electrons stay on some of the same metals. An ionised one often settles at another site, and its main level then includes that move. Annealing, which wasn't done, would let an ionised one find lower sites and the glass close up further about it, and so raise its levels. A hop moves an O or H by over 1.5 Å to another site, or changes what an H is bonded to. It keeps any trapped electrons at every minimum and saddle on its way, and in r²SCAN has a barrier back of at least 0.15 eV. Its barrier is r²SCAN's highest saddle over the start, with no zero-point energy or correction for images. Where it has several, those within 0.1 eV of that one were tested too, and some lower ones, as where its prefactor is large. Its rate adds the waiting time over any of them that lengthens the wait by a quarter or more in some method. An untested one may still be the slowest. A rate is along that one way, and counts no time in any minimum but the start. A hop's end may fall further. A single hop may be undone, so these aren't the activation energies of diffusion. Climbing-image nudged elastic bands (NEBs) ran towards the likeliest neighbouring minima. A saddle was sought at each hump, and any that converged was relaxed down both sides, until saddles, or NEBs with no hump, joined the two ends, or a few rounds had run. The lowest hops found are given, with each sort of end in turn. Rates are from harmonic transition-state theory with quantum modes and no thermal expansion, times Skodje and Truhlar's tunnelling factor for a parabolic barrier. A prefactor is one saddle's rate divided by exp(−barrier/kT), so it includes the zero-point energy, which the barrier leaves out. Every method's rate has r²SCAN's prefactor, in which any other mode within 15 cm⁻¹ of zero counts as 15. The modes are the whole cell's, at the lower cutoff. Structures and charges are r²SCAN's. In, Ga and Zn count as bonded to O within 2.65, 2.35 and 2.5 Å, and to H within 2.45, 2.2 and 2.25. A bond to O is broken or made if it passes that by 0.15 Å on both sides. Coordinates are in Å from the O, the vacant site, the H or the middle of two H.", "film's_making": "The film is modelled by 7 cubic, periodic and stoichiometric cells of 174 atoms, with no surface and no hydrogen of their own. A learned potential cooled each from a melt, at 30 K/ps from 1,900 to 700 K, at no pressure. Most compositions were cooled more slowly, but those like this one then tend to crystallise. 1 more of this film's cells was dropped for beginning to crystallise. r²SCAN relaxed the cells to zero pressure, though a cube keeps a shear stress of about 1 GPa, and aged them: it put a vacancy (neutral, and +2) or a proton at each O, or a hydride beside each metal atom, relaxed, undid that and relaxed again, and kept any form that was over 0.04 eV lower with no O–O or metal–metal bond. A wider search can still find lower ones. A sputtered or ALD film isn't made so, and its structure may differ.", "known_errors": "At 34 sites r²SCAN's search was repeated with twice the effort and another seed. Of their 50 lowest barriers, 37 stayed within 0.05 eV. The rest moved by a median of 24%, and three several-fold, mostly as the defect began in another form. At the full cutoff and with opposite finite differences, 12 hops' r²SCAN prefactors moved by 0.08 of a decade (root mean square; 20%), but the harmonic approximation itself wasn't tested. Converged again in cells eight times as large, in r²SCAN at the lower cutoff, 61 barriers moved by 0.10 eV (root mean square; 12% of their mean), and most where the defect rearranges the film widely. Nine more had saddles whose filled level lay over r²SCAN's conduction edge or within 0.3 eV of it, and at least four of those ionised. Even with their electrons kept at the defect, the nine fell by 25% on average (17% in HSE06 at those structures), and two by over 75%. At the same structures, 31 r²SCAN barriers differed in VASP by 0.05 eV (root mean square; 6%). Against the RPA at the same structures, 36 barriers of defects with H were on average 12% lower in r²SCAN, and 7 to 8% in HSE06 and DD-PBE0, while HISS's scattered by 12%. For 24 of bare vacancies, the root mean square difference was 5% in HSE06 and DD-PBE0, 10% in r²SCAN and 14% in HISS. ", "lab_check": "We found no measured barrier or rate that is known to be this defect's, so these values are unchecked. Models of films' anneals and transistors' drift that were built on like calculations have missed their tests against measurements.", "cell": {"atoms": "In60 Zn12 O102", "side_Å": 13.25, "film's_density_g/cm³": 6.63}, "site": "cell 4, site 96 (In4), an O that was chosen at random, apart from its cell's others", "charges": [{"charge": "+2", "start": {"vacant_O_site_in_the_perfect_film,_which_isn't_the_chosen_one": {"its_metals_(and_how_many_O_each_has)": "In at 2.17 Å (4 O), In at 2.23 Å (6 O), In at 2.28 Å (5 O), In at 2.29 Å (6 O)", "Bader_charge_e": -1.28, "electron's_potential_energy_over_the_mean_at_O_eV": -0.21}}, "search": "22 relaxations at neighbouring places, 81 NEBs and 90 saddles", "hops": [{"hop": "the vacancy moves", "saddles_on_the_way": 3, "at_the_highest": "a rearrangement on the way", "film's_change": {"furthest_move": "O by 2.12 Å", "move_over_0.5_Å": "12 O, 5 In and 1 Zn", "bonds_broken": "10 In–O and 1 Zn–O", "bonds_made": "9 In–O"}, "saddle": {"its_unstable_mode_moves_most": "O", "moving_O's_metals": "In at 2.05 Å (5 O), In at 2.07 Å (6 O)", "atoms_within_3.5_Å_of_the_moving_O_xyz": "O 0.00 0.00 0.00; In -1.10 -1.72 0.17; In -0.58 1.75 -0.94; In 2.55 0.32 -0.85; O 2.48 0.73 1.21; O 1.45 1.40 -2.20; In 1.67 -0.83 2.34; O 0.13 -2.30 1.90; In -2.52 1.02 1.63; O -3.03 -0.73 0.60; O 0.57 3.18 0.32; O -1.87 1.01 -2.49; O -2.57 2.25 -0.13; O -2.20 -2.07 -1.70", "imaginary_wavenumber_cm⁻¹": 91}, "end": {"metals_about_the_emptied_site": "In4"}, "end_over_the_start_eV": {"r²SCAN": 0.38, "HSE06": 0.35, "DD-PBE0": 0.35, "HISS": 0.31, "HSE06, relaxed": 0.35}, "barrier_eV": {"r²SCAN": 0.64, "HSE06": 0.75, "DD-PBE0": 0.74, "HISS": 0.89, "HSE06, relaxed": 0.76}, "barrier's_range_across_methods": {"eV": 0.24, "percent_of_their_mean": 32}, "zero-point_change_eV": -0.03, "other_saddles_that_slow_it": [{"over_r²SCAN's_highest_eV": {"r²SCAN": -0.02, "HSE06": -0.15, "DD-PBE0": -0.14, "HISS": -0.3}, "imaginary_wavenumber_cm⁻¹": 77, "zero-point_change_eV": 0.01, "prefactor_THz": {"100 °C": 1.4, "250 °C": 1.5, "400 °C": 1.6}}], "rates": {"100 °C": {"prefactor_THz": 23.0, "log10_of_the_rate_per_second": {"r²SCAN": 3.7, "HSE06": 3.2, "DD-PBE0": 3.3, "HISS": 1.4, "HSE06, relaxed": 3.0}, "range_in_decades": 2.3}, "250 °C": {"prefactor_THz": 21.0, "log10_of_the_rate_per_second": {"r²SCAN": 6.2, "HSE06": 5.9, "DD-PBE0": 6.0, "HISS": 4.8, "HSE06, relaxed": 5.8}, "range_in_decades": 1.4}, "400 °C": {"prefactor_THz": 19.0, "log10_of_the_rate_per_second": {"r²SCAN": 7.5, "HSE06": 7.4, "DD-PBE0": 7.4, "HISS": 6.6, "HSE06, relaxed": 7.3}, "range_in_decades": 0.9}}, "notes": ["Its rates count the other saddle given too, while the barrier and the prefactor beside them are those of r²SCAN's highest alone. A height over it is from single points at both saddles, as the search left them, with spin tested only at a narrow gap. Relaxed HSE06 takes HSE06's."]}, {"hop": "the vacancy moves", "saddles_on_the_way": 4, "film's_change": {"furthest_move": "O by 2.51 Å", "move_over_0.5_Å": "5 O, 2 Zn and 3 In", "bonds_broken": "7 In–O and 2 Zn–O", "bonds_made": "7 In–O and 1 Zn–O"}, "saddle": {"its_unstable_mode_moves_most": "O", "moving_O's_metals": "In at 2.04 Å (4 O), In at 2.11 Å (6 O), In at 2.21 Å (5 O)", "atoms_within_3.5_Å_of_the_moving_O_xyz": "O 0.00 0.00 0.00; In -0.94 -0.76 1.64; In 1.07 1.10 -1.45; In -1.63 -0.46 -1.43; O -2.68 -0.40 0.55; O -0.37 0.51 -2.78; O -0.14 2.10 2.03; O -0.54 2.75 -0.95; O -0.84 -2.42 -1.48; O 2.38 -0.80 -1.71; In -1.77 2.51 0.68; O -0.18 -2.67 1.68; O 2.05 2.56 -0.42; In 1.77 1.33 2.55", "imaginary_wavenumber_cm⁻¹": 66}, "end": {"metals_about_the_emptied_site": "In3"}, "end_over_the_start_eV": {"r²SCAN": 0.4, "HSE06": 0.48, "DD-PBE0": 0.49, "HISS": 0.52, "HSE06, relaxed": 0.5}, "barrier_eV": {"r²SCAN": 1.21, "HSE06": 1.1, "DD-PBE0": 1.12, "HISS": 1.0, "HSE06, relaxed": 1.12}, "barrier's_range_across_methods": {"eV": 0.21, "percent_of_their_mean": 19}, "zero-point_change_eV": 0.07, "rates": {"100 °C": {"prefactor_THz": 0.021, "log10_of_the_rate_per_second": {"r²SCAN": -6.1, "HSE06": -4.6, "DD-PBE0": -4.8, "HISS": -3.2, "HSE06, relaxed": -4.9}, "range_in_decades": 2.9}, "250 °C": {"prefactor_THz": 0.029, "log10_of_the_rate_per_second": {"r²SCAN": -1.2, "HSE06": -0.2, "DD-PBE0": -0.3, "HISS": 0.8, "HSE06, relaxed": -0.4}, "range_in_decades": 2.0}, "400 °C": {"prefactor_THz": 0.034, "log10_of_the_rate_per_second": {"r²SCAN": 1.4, "HSE06": 2.3, "DD-PBE0": 2.1, "HISS": 3.0, "HSE06, relaxed": 2.1}, "range_in_decades": 1.6}}}, {"hop": "the vacancy moves", "saddles_on_the_way": 5, "film's_change": {"furthest_move": "O by 2.54 Å", "move_over_0.5_Å": "7 O, 2 Zn and 6 In", "bonds_broken": "9 In–O and 2 Zn–O", "bonds_made": "11 In–O and 1 Zn–O"}, "saddle": {"its_unstable_mode_moves_most": "O", "moving_O's_metals": "In at 2.10 Å (5 O), In at 2.17 Å (5 O), In at 2.27 Å (6 O)", "atoms_within_3.5_Å_of_the_moving_O_xyz": "O 0.00 0.00 0.00; In -1.01 0.91 -1.60; In -0.36 -0.18 2.13; In 1.66 1.55 -0.05; In 1.63 -1.71 -1.31; O 1.92 0.49 1.91; O 0.93 1.82 -2.08; O 2.92 -0.08 -0.81; O -2.95 0.08 -1.20; O -2.53 -0.39 1.94; O 0.05 3.34 0.08; O 1.21 -0.80 -3.09; O 0.36 -2.01 2.75", "imaginary_wavenumber_cm⁻¹": 58}, "end": {"metals_about_the_emptied_site": "In3"}, "end_over_the_start_eV": {"r²SCAN": 1.05, "HSE06": 1.32, "DD-PBE0": 1.32, "HISS": 1.47, "HSE06, relaxed": 1.32}, "barrier_eV": {"r²SCAN": 1.28, "HSE06": 1.65, "DD-PBE0": 1.64, "HISS": 1.93, "HSE06, relaxed": 1.66}, "barrier's_range_across_methods": {"eV": 0.65, "percent_of_their_mean": 40}, "zero-point_change_eV": -0.07, "other_saddles_that_slow_it": [{"over_r²SCAN's_highest_eV": {"r²SCAN": -0.03, "HSE06": -0.08, "DD-PBE0": -0.08, "HISS": -0.09}, "imaginary_wavenumber_cm⁻¹": 84, "zero-point_change_eV": -0.06, "prefactor_THz": {"100 °C": 38.0, "250 °C": 30.0, "400 °C": 28.0}}], "rates": {"100 °C": {"prefactor_THz": 46.0, "log10_of_the_rate_per_second": {"r²SCAN": -3.9, "HSE06": -8.6, "DD-PBE0": -8.5, "HISS": -12.5, "HSE06, relaxed": -8.8}, "range_in_decades": 8.6}, "250 °C": {"prefactor_THz": 35.0, "log10_of_the_rate_per_second": {"r²SCAN": 1.0, "HSE06": -2.4, "DD-PBE0": -2.3, "HISS": -5.2, "HSE06, relaxed": -2.5}, "range_in_decades": 6.1}, "400 °C": {"prefactor_THz": 31.0, "log10_of_the_rate_per_second": {"r²SCAN": 3.7, "HSE06": 1.0, "DD-PBE0": 1.1, "HISS": -1.1, "HSE06, relaxed": 1.0}, "range_in_decades": 4.7}}, "notes": ["Its rates count the other saddle given too, while the barrier and the prefactor beside them are those of r²SCAN's highest alone. A height over it is from single points at both saddles, as the search left them, with spin tested only at a narrow gap. Relaxed HSE06 takes HSE06's."]}]}, {"charge": "0", "start": {"vacant_O_site_in_the_perfect_film": {"its_metals_(and_how_many_O_each_has)": "In at 2.05 Å (4 O), In at 2.19 Å (6 O), In at 2.22 Å (6 O), In at 2.32 Å (6 O)", "Bader_charge_e": -1.27, "electron's_potential_energy_over_the_mean_at_O_eV": -0.32}, "trapped_electrons": {"of_the_highest_filled_level": "In with 3 O has 25% (and gains 0.74 e), In with 5 O has 5% (and gains 0.17 e)", "closest_of_those_metals": "In–In at 3.26 Å, against 3.49 in the perfect film"}}, "search": "15 relaxations at neighbouring places, 10 NEBs and 10 saddles", "ionising": "It can give electrons to the conduction band. In r²SCAN the lowest such way found has its top 0.05 eV over the start. That is only an upper bound, and has no rate, since the band lies well over its true edge at this k-point.", "hops": "None with a converged saddle and its electrons trapped all the way was found within about 3.5 eV, which doesn't show that there is none."}], "note_on_the_runs": "A run of rough relaxations has up to four, with the time of all and the steps of the longest.", "run_times": ["rough r²SCAN relaxations of a search, in our DFT code, 11 runs (173 atoms): 154 to 716 s each on 8 vCPUs (AMD EPYC).", "rough r²SCAN bands, with their saddles and descents, in our DFT code, 91 runs (173 atoms): 100 to 2,472 s each on 8 vCPUs (AMD EPYC, AMD EPYC 9755, Intel Xeon).", "r²SCAN saddle search and single point, in our DFT code, 4 runs (173 atoms): 203 to 402 s each on 8 vCPUs (AMD EPYC, Intel Xeon).", "single points in HSE06, DD-PBE0, HISS, with the search for lower states, in our DFT code, 6 runs (173 atoms): 43 to 54 s each on one H100.", "HSE06 saddle search and single point, in our DFT code, 3 runs (173 atoms): 30 to 37 s each on one H100.", "r²SCAN relaxation and single point, in our DFT code, 3 runs (173 atoms): 171 to 445 s each on 8 vCPUs (AMD EPYC, Intel Xeon).", "HSE06 relaxation and single point, in our DFT code, 3 runs (173 atoms): 26 to 34 s each on one H100.", "the whole cell's rough r²SCAN force constants, by finite differences, in our DFT code, 6 runs (173 atoms): 187 to 266 s each on one H100.", "single points in r²SCAN, HSE06, DD-PBE0, HISS, with the search for lower states, in our DFT code, 4 runs (173 atoms): 40 to 62 s each on one H100."]}